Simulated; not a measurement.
{"formula": "FrLiCm2O4", "space_group": "Cmcm", "property": "orbital make-up of the electronic states", "method": {"name": "r²SCAN, with Löwdin's projections of the states", "program": "our DFT code", "known_error": "In our tests on 61 crystals, our DFT code and VASP agreed within 0.05 eV on a centre and 1 point on a share nine times in ten, but another choice of orbitals often changes a share by 10 to 60% of itself, and typically moves a centre by 0.1 eV, or by 0.3 for an early metal's d and 0.7 for a metal's p."}, "notes": ["Our DFT code projects the states on free atoms' orbitals, made orthogonal by Löwdin's method, and our own script averages over energy, so counts and shares are approximate.", "A shell's centre is the mean energy of the middle 80% of its filled states, over all its element's atoms, and its marks are the means around their 10% and 90% points. Its count includes its share of the bonds, so a formally empty shell has one too.", "What a shell has below the lowest energy that is counted, as in the 2s bands of N, O and F, is left out, so its count can be short.", "Energies are from the valence-band top, and states are counted down to −12 eV. A shell may have gaps between its marks, so its centre is a mean and needn't be a level. Weight in a distant band can pull a mark far out, and the centre too.", "In reality the 5f states of Cm are much changed by spin–orbit coupling and by correlation, which are left out, so their figures are only a rough guide.", "The shares of the highest filled and the lowest empty state are means over any states that are degenerate with them. Those within 0.3 eV can differ, since a flatter band nearby can outweigh that state.", "The rest of the states lies in shells that aren't named, such as most elements' outer s, or in no orbital, as between the atoms. Most metals' empty p shells aren't projected on, so their neighbours' counts and shares take in part of that weight.", "The d shell of Cm is wide enough to take in part of the neighbours' states, so its weight in the filled states can be too high.", "The remaining notes are on the crystal's structure and ground state.", "Nearly all the compounds of Cm and Fr from which the hull is built are copies of like elements' compounds, so a missing competing phase is likelier than usual.", "The gap in r²SCAN is typically 20 to 30% too narrow, by our tests.", "With spin–orbit coupling a gap in r²SCAN is usually too narrow, so it needn't be nearer the real one than the gap without.", "r²SCAN can choose the wrong magnetic order, or give one to a crystal that really has none."], "caution": "The crystal's structure or ground state is in some doubt; see the notes after the results.", "structure": {"cell": {"a": 3.631, "b": 12.376, "c": 11.932}, "sites": [["Fr", "4c", 0, 0.0977, 0.25], ["Li", "4c", 0, 0.8157, 0.25], ["Cm", "8f", 0, 0.366, 0.0567], ["O", "4a", 0, 0, 0], ["O", "4c", 0, 0.3844, 0.25], ["O", "8f", 0, 0.2441, 0.5968]], "relaxed_in": "r²SCAN", "starting_structure": "a guess, made by putting other elements into another crystal's structure, with its cell estimated from like compounds, by learned potentials and a fit to DFT's volumes"}, "values": {"filled_shells": {"Cm 6d": {"electrons_per_atom": 1.3, "centre_eV": -2.87, "lower_mark_eV": -4.7, "upper_mark_eV": -1.3}, "Cm 5f": {"electrons_per_atom": 7.1, "centre_eV": -1.14, "lower_mark_eV": -2.5, "upper_mark_eV": -0.4}, "O 2p": {"electrons_per_atom": 5.0, "centre_eV": -2.39, "lower_mark_eV": -3.5, "upper_mark_eV": -0.8}}, "shares_within_0.3_eV_of_the_valence_band_top_percent": {"Cm 5f": 58, "O 2p": 38, "Cm 6d": 2, "the rest": 3}, "shares_within_0.3_eV_of_the_conduction_band_bottom_percent": {"Cm 6d": 48, "Cm 5f": 17, "O 2p": 3, "the rest": 32}, "shares_of_the_highest_filled_state_percent": {"Cm 5f": 56, "O 2p": 41, "Cm 6d": 1, "the rest": 3}, "shares_of_the_lowest_empty_state_percent": {"Cm 6d": 52, "Cm 5f": 10, "O 2p": 2, "the rest": 36}}, "ground_state": {"method": "r²SCAN", "program": "our DFT code", "energy_above_hull_meV_per_atom": 0, "magnetic_order": "antiferromagnetic"}, "notes_on_the_results": {"notes": ["The remaining notes are on the crystal's structure and ground state.", "The ground state's band edges weren't searched for again with spin–orbit coupling, so its gap with that may be too wide."]}, "run_times": {"this_property": ["Our DFT code, r²SCAN single point with density of states (32 atoms, 48 k-points, 360-point k-mesh for the density of states, spin-polarised): 3.7 min on 16 vCPUs (Intel Xeon)."]}}